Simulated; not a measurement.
{"reaction": "IrH3F3 + H2 → IrH4F2 + HF", "what": "Hydrogenolysis in the gas: one H of H2 takes the place of F on Ir, and that leaves with the other.", "about": "One reaction of two uncharged molecules in the gas. The first is a precursor for atomic layer or chemical vapour deposition, a fragment of one or the product of its earlier exchanges, and the other a co-reactant, etchant, by-product or radical that it may meet. Such reactions run where doses overlap, and are only analogues of those on a surface. The reaction was listed by rule, so the same pair may react faster in another way, and its molecules may never have been made. Each is taken as a monomer, though some, such as BH3 and many of Al's, dimerise. Formulas show which atoms are joined, and no multiple bonds.", "method": {"program": "PySCF 2.15.1, in Gaussian basis sets with density fitting. Elements beyond Kr have scalar-relativistic core potentials, and lighter ones no relativity.", "search": "The learned potential OrbMol-v2 searched each molecule's shapes, conformers and spins. It sought the path from random guesses with the bonds half made, and by drawing the free molecules together, and followed each saddle down on both sides. Isomers of one complex are taken to interconvert freely.", "structures": "The lowest few forms of each molecule and the lowest path's saddles were relaxed in ωB97X-D3(BJ), in def2-TZVP with def2-SVP on C and H. So were that path's intermediates, and the reactants' complex and the deepest one where the potential binds them by over 34 kJ/mol, in one whole spin. That functional also gave the harmonic vibrations (by finite differences), the dipoles, the Mayer bond orders and the Hirshfeld charges, whose free atoms are spherical, spin-restricted Hartree–Fock ones.", "energies": "Single points on those structures in def2-TZVPD, with no counterpoise correction. ωB97M-V is the main method, and each molecule has the spin that is lowest in it. Open shells are unrestricted, and so is a singlet saddle, pair's complex or molecule with a partly filled d shell, where ωB97X-D3(BJ) finds that lower. Those states were tested for stability only in that functional, from which the others start. The d⁰ molecules of Cr, Ru and Os were tested too, unless a doubt says otherwise, but are taken as open shells only where all four functionals prefer that by 8 kJ/mol or more, since exact exchange favours it. Other singlet molecules are restricted and untested. r²SCAN has no exact exchange, and usually puts barriers too low. Spin–orbit coupling is left out, but for the levels of free O, OH and halogen atoms, which are from separate first-order PBE0 runs in our DFT code.", "CCSD(T)": "On restricted Hartree–Fock orbitals with a frozen core, in def2-TZVPP, plus MP2's change on going to def2-QZVPP. It isn't extrapolated to a complete basis. Transition metals' outer s and p shells, and the d shells of Ga to Br and In to I, are correlated in these valence bases with no counterpoise correction, which overbinds their saddles and complexes (by up to 26 kJ/mol, or 39%, in a few tests in MP2).", "thermal_terms": "Ideal gases at 1 bar, of rigid rotors with unscaled harmonic vibrations, each in one conformer. The entropy of modes under about 100 cm⁻¹ is damped by Grimme's formula. All the methods share these terms."}, "known_errors": ["Against measurements on small molecules, ωB97M-V missed three of our five marks. Its reaction enthalpies are off by 7 kJ/mol on average (8%) in 27 cases with no transition metal, which passed, and by 20 (24%) in 14 with one, which missed. Its 16 rates of abstraction are off threefold on average, which passed. Its 12 other rates are off twentyfold, and their changes between like cases by 106%, which missed. The worst are its only two of transition metals: Ti(NMe2)4 with NH3 is ten million times too slow, for no known reason, and Fe(CO)4 with H2, which changes spin, 20,000 times too fast. Its 20 activation energies are off by 7 kJ/mol (42%), which missed. In that order CCSD(T), which lacks that Ti case, is off by 6%, 16%, elevenfold, eightfold and 21%. Four more cases have no calculated rate. Nearly all the rates are of silanes and germanes, and none is of Mo, W, Ru, Rh or Ir, nor of an exchange between centres, a silylation, an addition to an oxo or a transfer of O.", "In 47 random cases with a rate, most of them small, a separate search from other random starts gave one over ten times higher in 1 (2%), by 300,000 times, and over ten times lower in 2.", "DFT refines only the potential's lowest saddle for a stage, unless that fails. "], "caution": "Some of these results are doubtful; see the notes after them.", "molecules": {"IrH3F3": {"spin": "quartet", "reacting_bonds": ["Ir–F 1.91 Å, order 0.81"], "charges_e": ["Ir +0.54"], "dipole_D": 2.81, "symmetry_number": 3}, "H2": {"spin": "singlet", "reacting_bonds": ["H–H 0.76 Å, order 1.00"], "dipole_D": 0.0, "symmetry_number": 2}, "IrH4F2": {"spin": "quartet", "reacting_bonds": ["Ir–H 1.64 Å, order 0.79"], "charges_e": ["Ir +0.41"], "dipole_D": 2.17, "symmetry_number": 2}, "HF": {"spin": "singlet", "reacting_bonds": ["H–F 0.93 Å, order 0.97"], "dipole_D": 1.9, "symmetry_number": 1}}, "reaction_enthalpy_at_298_K_kJ_mol": {"ωB97M-V": -24.7, "PW6B95-D3(BJ)": -15.6, "PBE0-D3(BJ)": -23.5, "r²SCAN-D4": 4.6, "CCSD(T)": -29.6, "range": "34.2 kJ/mol, 174% of their mean size", "signs": "differ"}, "of_which_zero_point_kJ_mol": 6.2, "reaction_entropy_at_298_K_J_mol_K": 30.8, "ωB97M-V_reaction_free_energy_at_1_bar_kJ_mol": {"100 °C": -36.1, "200 °C": -39.0, "300 °C": -41.7, "400 °C": -44.4}, "paths": [{"whole_spin": "quartet", "tries": 240, "path": "None was found, which doesn't show that the reaction is slow."}], "doubts": ["An open 5d shell has strong spin–orbit coupling, which is left out, and can move these energies by tens of kJ/mol.", "Some of these results are doubtful; see the notes after them."], "notes_on_the_results": {"caution": ["No doublet minimum was found for IrH3F3. In ωB97X-D3(BJ) every such start rearranged, the best to a form at least 206 kJ/mol lower, in which a new H–H bond has formed. So the values below are for a high-lying quartet, and not for what would really be there. No doublet minimum was found for IrH4F2. In ωB97X-D3(BJ) every such start rearranged, the best to a form at least 242 kJ/mol lower, in which a new H–H bond has formed. So the values below are for a high-lying quartet, and not for what the pair would really form."], "doubts": ["In ωB97X-D3(BJ) IrH3F3 has a doublet form at least 206 kJ/mol lower, in which a new H–H bond has formed, so it may not last.", "In ωB97X-D3(BJ) IrH4F2 has a doublet form at least 242 kJ/mol lower, in which a new H–H bond has formed, so it may not last."]}, "run_times": ["search over shapes, conformers and spins, with the learned potential OrbMol-v2, 4 runs (2 to 7 atoms): 12 to 43 s each on 4 vCPUs (AMD EPYC, Intel Xeon).", "ωB97X-D3(BJ) relaxations and vibrations, and single points in four functionals, in PySCF, 2 runs (7 atoms): 1,052 to 1,495 s each on 16 vCPUs (AMD EPYC).", "ωB97X-D3(BJ) relaxations and vibrations, and single points in four functionals, in PySCF, 2 runs (2 atoms): 8 to 10 s each on 4 vCPUs (AMD EPYC).", "search for a reaction's path, with the learned potential OrbMol-v2, 2 runs (9 atoms): 110 to 330 s each on 16 vCPUs (AMD EPYC, Intel Xeon).", "CCSD(T) in a triple-zeta basis, and MP2 in that and a quadruple-zeta one, in PySCF, 2 runs (7 atoms): 1,055 to 2,019 s each on 8 vCPUs (Intel Xeon).", "CCSD(T) in a triple-zeta basis, and MP2 in that and a quadruple-zeta one, in PySCF, 2 runs (2 atoms): 4 s each on 4 vCPUs (AMD EPYC)."]}